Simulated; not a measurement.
{"formula": "PdPt2B", "space_group": "Cmcm", "property": "Bader charges", "method": {"name": "r²SCAN, with Bader's analysis of the density", "program": "our DFT code", "known_error": "In our tests on over 100 crystals, our DFT code's and VASP's mean charges of an element differed by 0.01 e in the median, and by about 0.3 e at most, in perchlorates, where our DFT code's match a calculation with all the electrons."}, "notes": ["A Bader charge is not an oxidation state: in a salt it's usually smaller, and in an alloy it also counts how the atoms share the space.", "Our own script averages the atoms' charges, and gives any maximum of the density on a bond between two like atoms of a non-metal or metalloid to those atoms.", "Electrons between the atoms, as in an electride, count as an atom's unless the density has a maximum there.", "The values leave out spin–orbit coupling."], "caution": "The crystal's structure or ground state is in some doubt; see the notes after the results.", "values": {"mean_charges_e": {"Pd": 0.03, "Pt": -0.23, "B": 0.43}, "mean_basin_volumes_Å3": {"Pd": 14.8, "Pt": 16.4, "B": 5.9}}, "structure": {"cell": {"a": 3.36, "b": 11.625, "c": 5.477}, "sites": [["Pd", "4c", 0, 0.002, 0.25], ["Pt", "8f", 0, 0.3452, -0.0016], ["B", "4c", 0, 0.8069, 0.25]], "relaxed_in": "r²SCAN", "starting_structure": "a guess, made by putting other elements into another crystal's structure, and relaxing or resizing it with learned potentials"}, "ground_state": {"method": "r²SCAN", "program": "our DFT code", "energy_above_hull_meV_per_atom": 6, "magnetic_order": "none"}, "notes_on_the_results": {"notes": ["The remaining notes are on the crystal's structure and ground state.", "Learned potentials relaxed some other structures of this formula and put them higher, and DFT didn't calculate them, so one may still be lower."]}, "run_times": {"this_property": ["Our DFT code, r²SCAN single point with Bader charges (8 atoms, 900 k-points): 31 s on 4 vCPUs (AMD EPYC)."]}}